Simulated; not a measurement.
{"series": "Selective deposition: Mo(CO)₆ [hexacarbonylmolybdenum] on a layer of pyridine on each surface", "what_changes": "the surface", "about": "These values are gathered from the members' own records, and the series may have further members that aren't given here. A pair of members is compared in the methods that have both. The methods disagree on it if two put it in opposite orders, each by more than any stated margin, and it's otherwise too close to tell if one is within that margin. Signs are counted likewise. A percentage is null where the mean size is within the margin. Agreement between methods doesn't show that they're right.", "quantities": [{"quantity": "the whole precursor's adsorption energy on the full layer, in eV", "methods_and_checks": ["Plane-wave PAW DFT on slabs in the DFT code. Learned potentials proposed the structures, r²SCAN+rVV10 converged them, and any other method is a single point on those. Energies have no zero-point terms. Each member has the fastest of its searched reactions, by transition-state theory at 250 °C and 10 Pa, so the sort can change along the series. A product can fall back until its by-product leaves, or until a further step uses it up, which is assumed to take a second. An H atom that splits off an arriving molecule on a metal is assumed not to return. The layer is one packing in a small periodic cell, on an ideal slab, and a missing molecule repeats in every cell. A real layer has a range of gaps, and boundaries and dirt, and can spread aside to make room. A co-reactant can also change it, as by hydrolysing a silane's remaining ligands. So these numbers don't say whether a real film grows. No barrier in a layer has been checked against a measurement. Forty cases on layers were searched again, from another seed and with twice the effort. In r²SCAN+rVV10, 76 bound states moved by 0.06 eV on average (5% of the binding), and three were lower by 0.2 to 0.9 eV. 126 reactions' tops moved by 0.15 eV (13% of their mean distance from the gas's level): 12 were lower by 0.2 to 1.3 eV, and 14 higher by 0.2 to 1.0. So the fastest rate at 250 °C moved over a hundredfold on 17 of 75 faces. Both searches share their potentials and their rules for sites, and can miss the same path. These are calculated steps on ideal slabs, and no forecast of whether or where a film grows, even where the methods agree. A rule that we built on such steps called 22 of 50 published cases of selective deposition rightly (44%), where always saying “no selectivity” gets 25."], "members": [{"member": "amorphous Al₂O₃ with 7.2 OH per nm²", "r²SCAN+rVV10": -0.89, "rev-vdW-DF2": -0.7, "optB88-vdW": -1.03, "HSE06-D3(BJ)": -0.99, "ωB97M-V": -0.94}]}, {"quantity": "the energy of the fastest reaction's top on the full layer, from the reactants, in eV"}, {"quantity": "the whole precursor's adsorption energy on the layer with one molecule missing, in eV", "methods_and_checks": ["Plane-wave PAW DFT on slabs in the DFT code. Learned potentials proposed the structures, r²SCAN+rVV10 converged them, and any other method is a single point on those. Energies have no zero-point terms. Each member has the fastest of its searched reactions, by transition-state theory at 250 °C and 10 Pa, so the sort can change along the series. A product can fall back until its by-product leaves, or until a further step uses it up, which is assumed to take a second. An H atom that splits off an arriving molecule on a metal is assumed not to return. The layer is one packing in a small periodic cell, on an ideal slab, and a missing molecule repeats in every cell. A real layer has a range of gaps, and boundaries and dirt, and can spread aside to make room. A co-reactant can also change it, as by hydrolysing a silane's remaining ligands. So these numbers don't say whether a real film grows. No barrier in a layer has been checked against a measurement. Forty cases on layers were searched again, from another seed and with twice the effort. In r²SCAN+rVV10, 76 bound states moved by 0.06 eV on average (5% of the binding), and three were lower by 0.2 to 0.9 eV. 126 reactions' tops moved by 0.15 eV (13% of their mean distance from the gas's level): 12 were lower by 0.2 to 1.3 eV, and 14 higher by 0.2 to 1.0. So the fastest rate at 250 °C moved over a hundredfold on 17 of 75 faces. Both searches share their potentials and their rules for sites, and can miss the same path. These are calculated steps on ideal slabs, and no forecast of whether or where a film grows, even where the methods agree. A rule that we built on such steps called 22 of 50 published cases of selective deposition rightly (44%), where always saying “no selectivity” gets 25."], "members": []}, {"quantity": "the energy of the fastest reaction's top on the layer with one molecule missing, from the reactants, in eV"}]}